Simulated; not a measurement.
{"series": "Adsorption of MeOH on monoclinic ZrO₂(001)", "what_changes": "how the surface is ended", "about": "These values are gathered from the members' own records, and the series may have further members that aren't given here. A pair of members is compared in the methods that have both. The methods disagree on it if two put it in opposite orders, each by more than any stated margin, and it's otherwise too close to tell if one is within that margin. Signs are counted likewise. A percentage is null where the mean size is within the margin. Agreement between methods doesn't show that they're right.", "quantities": [{"quantity": "adsorption energy, in eV", "methods_and_checks": ["Plane-wave PAW DFT, with one adsorbate in a periodic slab's cell. A learned potential proposed the poses, r²SCAN+rVV10 relaxed the best, and the other functionals took its lowest structure, which they relaxed again on metals and left as it was elsewhere, so another form may be lower in them. Each value is for the lowest structure found in which the adsorbate stays whole, counted from the clean slab and the free adsorbate, and is negative for binding. A member that reacted in every start, or in effect in its lowest structure, is missing. Reactions weren't searched for and no barrier was calculated, so a member with no remark on a lower product may be only metastable too. Members can also differ in their cell, as each one's coverage shows, and unlike surfaces in their slab's thickness and in how fully they're ended."], "members": [{"member": "bare monoclinic ZrO₂(001)", "note": "0.9 per nm²; O bonded to the surface's Zr at 2.35 Å, hydrogen-bonded; counted from a metastable form of the clean slab; the search also met a lower product of a reaction, at -2.44 eV in r²SCAN+rVV10", "r²SCAN+rVV10": -1.7, "rev-vdW-DF2": -1.51, "RPBE-D3": -1.21, "HSE06-D3": -1.61, "ωB97M-V": -1.71}, {"member": "fluorinated monoclinic ZrO₂(001), with 7.5 bridging F per nm²", "note": "0.9 per nm²; O bonded to the surface's Zr at 2.28 Å, hydrogen-bonded; its class is unchecked against measurements", "r²SCAN+rVV10": -1.43, "rev-vdW-DF2": -1.26, "RPBE-D3": -1.11, "HSE06-D3": -1.34, "ωB97M-V": -1.45}, {"member": "hydroxylated monoclinic ZrO₂(001), with 7.5 bridging OH per nm²", "note": "0.9 per nm²; O bonded to the surface's Zr at 2.40 Å, hydrogen-bonded; its class is unchecked against measurements", "r²SCAN+rVV10": -1.08, "rev-vdW-DF2": -0.94, "RPBE-D3": -0.81, "HSE06-D3": -0.98, "ωB97M-V": -1.08}], "agreement": {"margin": 0.05, "all methods": {"on_each_member's_sign": {"agree": 3, "disagree": 0}, "on_each_pair's_order": {"agree": 3, "disagree": 0}}, "rev-vdW-DF2 against r²SCAN+rVV10": {"on_each_member's_sign": {"agree": 3, "disagree": 0}, "on_each_pair's_order": {"agree": 3, "disagree": 0}, "mean_difference": 0.167, "mean_absolute_difference_as_percent_of_the_mean_size": 11.9, "mean_absolute_difference_in_changes_between_members_as_percent_of_their_mean_size": 8.1}, "RPBE-D3 against r²SCAN+rVV10": {"on_each_member's_sign": {"agree": 3, "disagree": 0}, "on_each_pair's_order": {"agree": 3, "disagree": 0}, "mean_difference": 0.36, "mean_absolute_difference_as_percent_of_the_mean_size": 25.7, "mean_absolute_difference_in_changes_between_members_as_percent_of_their_mean_size": 35.5}, "HSE06-D3 against r²SCAN+rVV10": {"on_each_member's_sign": {"agree": 3, "disagree": 0}, "on_each_pair's_order": {"agree": 3, "disagree": 0}, "mean_difference": 0.0933, "mean_absolute_difference_as_percent_of_the_mean_size": 6.7, "mean_absolute_difference_in_changes_between_members_as_percent_of_their_mean_size": 1.6}, "ωB97M-V against r²SCAN+rVV10": {"on_each_member's_sign": {"agree": 3, "disagree": 0}, "on_each_pair's_order": {"agree": 3, "disagree": 0}, "mean_difference": -0.01, "mean_absolute_difference_as_percent_of_the_mean_size": 0.7, "mean_absolute_difference_in_changes_between_members_as_percent_of_their_mean_size": 3.2}}}]}